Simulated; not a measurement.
{"reaction": "Sc(CH3)2Br + Al(CH3)3 → Sc(CH3)3 + Al(CH3)2Br", "what": "Exchange of ligands in the gas: Br on Sc changes places with CH3 on the Al of Al(CH3)3.", "about": "One reaction of two uncharged molecules in the gas. The first is a precursor for atomic layer or chemical vapour deposition, a fragment of one or the product of its earlier exchanges, and the other a co-reactant, etchant, by-product or radical that it may meet. Such reactions run where doses overlap, and are only analogues of those on a surface. The reaction was listed by rule, so the same pair may react faster in another way, and its molecules may never have been made. Each is taken as a monomer, though some, such as BH3 and many of Al's, dimerise. Formulas show which atoms are joined, and no multiple bonds.", "method": {"program": "PySCF 2.15.1, in Gaussian basis sets with density fitting. Elements beyond Kr have scalar-relativistic core potentials, and lighter ones no relativity.", "search": "The learned potential OrbMol-v2 searched each molecule's shapes, conformers and spins. It sought the path from random guesses with the bonds half made, and by drawing the free molecules together, and followed each saddle down on both sides. Isomers of one complex are taken to interconvert freely.", "structures": "The lowest few forms of each molecule and the lowest path's saddles were relaxed in ωB97X-D3(BJ), in def2-TZVP with def2-SVP on C and H. So were that path's intermediates, and the reactants' complex and the deepest one where the potential binds them by over 34 kJ/mol, in one whole spin. That functional also gave the harmonic vibrations (by finite differences), the dipoles, the Mayer bond orders and the Hirshfeld charges, whose free atoms are spherical, spin-restricted Hartree–Fock ones.", "energies": "Single points on those structures in def2-TZVPD, with no counterpoise correction. ωB97M-V is the main method, and each molecule has the spin that is lowest in it. Open shells are unrestricted, and so is a singlet saddle, pair's complex or molecule with a partly filled d shell, where ωB97X-D3(BJ) finds that lower. Those states were tested for stability only in that functional, from which the others start. The d⁰ molecules of Cr, Ru and Os were tested too, unless a doubt says otherwise, but are taken as open shells only where all four functionals prefer that by 8 kJ/mol or more, since exact exchange favours it. Other singlet molecules are restricted and untested. r²SCAN has no exact exchange, and usually puts barriers too low. Spin–orbit coupling is left out, but for the levels of free O, OH and halogen atoms, which are from separate first-order PBE0 runs in our DFT code.", "CCSD(T)": "On restricted Hartree–Fock orbitals with a frozen core, in def2-TZVPP, plus MP2's change on going to def2-QZVPP. It isn't extrapolated to a complete basis. Transition metals' outer s and p shells, and the d shells of Ga to Br and In to I, are correlated in these valence bases with no counterpoise correction, which overbinds their saddles and complexes (by up to 26 kJ/mol, or 39%, in a few tests in MP2).", "thermal_terms": "Ideal gases at 1 bar, of rigid rotors with unscaled harmonic vibrations, each in one conformer. The entropy of modes under about 100 cm⁻¹ is damped by Grimme's formula. All the methods share these terms.", "rates": "Transition-state theory from the free reactants over each saddle, with Eckart's tunnelling. That is in series with their meeting, as hard spheres 5 Å across, and with the products' parting, by detailed balance with such a meeting (or for a single product, with its falling apart at kT/h). They're forward rates, in the limit of high pressure, with any complex in a steady state. An error of 10 kJ/mol changes one eightfold at 300 °C. The shared entropies' error can be tenfold too, and isn't in the spread."}, "known_errors": ["Against measurements on small molecules, ωB97M-V missed three of our five marks. Its reaction enthalpies are off by 7 kJ/mol on average (8%) in 27 cases with no transition metal, which passed, and by 20 (24%) in 14 with one, which missed. Its 16 rates of abstraction are off threefold on average, which passed. Its 12 other rates are off twentyfold, and their changes between like cases by 106%, which missed. The worst are its only two of transition metals: Ti(NMe2)4 with NH3 is ten million times too slow, for no known reason, and Fe(CO)4 with H2, which changes spin, 20,000 times too fast. Its 20 activation energies are off by 7 kJ/mol (42%), which missed. In that order CCSD(T), which lacks that Ti case, is off by 6%, 16%, elevenfold, eightfold and 21%. Four more cases have no calculated rate. Nearly all the rates are of silanes and germanes, and none is of Mo, W, Ru, Rh or Ir, nor of an exchange between centres, a silylation, an addition to an oxo or a transfer of O.", "In 47 random cases with a rate, most of them small, a separate search from other random starts gave one over ten times higher in 1 (2%), by 300,000 times, and over ten times lower in 2.", "DFT refines only the potential's lowest saddle for a stage, unless that fails. "], "molecules": {"Sc(CH3)2Br": {"spin": "singlet", "reacting_bonds": ["Sc–Br 2.47 Å, order 0.98"], "charges_e": ["Sc +0.74"], "dipole_D": 2.09, "symmetry_number": 2}, "Al(CH3)3": {"spin": "singlet", "reacting_bonds": ["Al–C 1.96 Å, order 1.05"], "dipole_D": 0.01, "symmetry_number": 6}, "Sc(CH3)3": {"spin": "singlet", "reacting_bonds": ["Sc–C 2.19 Å, order 0.99"], "charges_e": ["Sc +0.80"], "dipole_D": 0.57, "symmetry_number": 6}, "Al(CH3)2Br": {"spin": "singlet", "reacting_bonds": ["Al–Br 2.27 Å, order 1.12"], "charges_e": ["Al +0.55"], "dipole_D": 2.3, "symmetry_number": 2}}, "reaction_enthalpy_at_298_K_kJ_mol": {"ωB97M-V": 67.8, "PW6B95-D3(BJ)": 70.2, "PBE0-D3(BJ)": 69.4, "r²SCAN-D4": 71.6, "CCSD(T)": 69.7, "range": "3.8 kJ/mol, 5% of their mean size", "signs": "agree"}, "of_which_zero_point_kJ_mol": -4.1, "reaction_entropy_at_298_K_J_mol_K": 13.8, "ωB97M-V_reaction_free_energy_at_1_bar_kJ_mol": {"100 °C": 62.5, "200 °C": 60.9, "300 °C": 59.3, "400 °C": 57.6}, "paths": [{"whole_spin": "singlet", "tries": 64, "path": "The lowest found. A lower one may exist.", "stages": [{"no_barrier": "On the potential the free reactants can fall together into an intermediate with both the old and the new bonds with no barrier. ωB97X-D3(BJ) single points at 24 places on that approach, from +3 to -174 kJ/mol over those molecules in their lowest spins, show none over 4 kJ/mol, though one between two of them wouldn't show, and that functional and basis tend to bind more than ωB97M-V does."}, {"no_barrier": "On the potential the free products can fall together into an intermediate with both the old and the new bonds with no barrier. ωB97X-D3(BJ) single points at 23 places on that approach, from +4 to -249 kJ/mol over those molecules in their lowest spins, show none over 4 kJ/mol, though one between two of them wouldn't show, and that functional and basis tend to bind more than ωB97M-V does."}], "lowest_complexes_found": [{"what": "the reactants' complex", "enthalpy_over_the_free_reactants_at_298_K_kJ_mol": {"ωB97M-V": -168.2, "PW6B95-D3(BJ)": -174.3, "PBE0-D3(BJ)": -178.3, "r²SCAN-D4": -182.6, "range": "14.4 kJ/mol, 8% of their mean size", "signs": "agree"}, "entropy_at_298_K_J_mol_K": -213.7, "parting": ["Sc–Br 2.46 Å, order 1.03", "Al–C 2.11 Å, order 0.58"], "forming": ["Sc–C 2.24 Å, order 0.62", "Al–Br 4.71 Å, order 0.00"], "other_bonds_between_the_two": ["Sc–Al 2.79 Å, order 0.17", "C–Al 2.11 Å, order 0.58"], "charge_on_the_first_reactants_atoms_e": 0.0}, {"what": "an intermediate with both the old and the new bonds", "enthalpy_over_the_free_reactants_at_298_K_kJ_mol": {"ωB97M-V": -132.8, "PW6B95-D3(BJ)": -137.1, "PBE0-D3(BJ)": -138.9, "r²SCAN-D4": -140.6, "range": "7.8 kJ/mol, 6% of their mean size", "signs": "agree"}, "entropy_at_298_K_J_mol_K": -190.7, "parting": ["Sc–Br 2.58 Å, order 0.63", "Al–C 2.08 Å, order 0.68"], "forming": ["Sc–C 2.29 Å, order 0.52", "Al–Br 2.51 Å, order 0.47"], "charge_on_the_first_reactants_atoms_e": -0.01}]}], "rates": {"no_saddle": "The methods enter only by the reaction's free energy, so their agreement says nothing of the rate's error.", "°C": [100, 200, 300, 400], "log10_rate_constant_cm3_per_molecule_and_s": {"ωB97M-V": [-18.3, -16.2, -14.8, -13.9], "PW6B95-D3(BJ)": [-18.6, -16.5, -15.1, -14.0], "PBE0-D3(BJ)": [-18.5, -16.4, -15.0, -14.0], "r²SCAN-D4": [-18.8, -16.6, -15.2, -14.2], "CCSD(T)": [-18.5, -16.4, -15.0, -14.0], "range": [0.5, 0.4, 0.4, 0.3]}, "ωB97M-V_log10_chance_per_collision": [-8.8, -6.8, -5.4, -4.5], "ωB97M-V_limited_at_300_°C_by": "the products' parting, so this is only a ceiling, and the need to line up can make the real rate far lower"}, "doubts": ["Some of these results are doubtful; see the notes after them."], "notes_on_the_results": {"doubts": ["At 100 °C and 1 bar a complex's free energy in ωB97M-V is 89 kJ/mol under both the free reactants' and the products'. So once collisions have cooled it the pair can be held there, and the products may come far more slowly than this rate, which counts only free reactants."]}, "run_times": ["search over shapes, conformers and spins, with the learned potential OrbMol-v2, 4 runs (10 to 13 atoms): 22 to 30 s each on 4 vCPUs (AMD EPYC, Intel Xeon).", "ωB97X-D3(BJ) relaxations and vibrations, and single points in four functionals, in PySCF (10 atoms): 338 s on 8 vCPUs (Intel Xeon).", "ωB97X-D3(BJ) relaxations and vibrations, and single points in four functionals, in PySCF, 3 runs (10 to 13 atoms): 243 to 425 s each on 4 vCPUs (AMD EPYC, Intel Xeon).", "search for a reaction's path, with the learned potential OrbMol-v2 (23 atoms): 745 s on 16 vCPUs (AMD EPYC).", "ωB97X-D3(BJ) single points along a path, in PySCF, 2 runs (23 atoms): 518 to 530 s each on 8 vCPUs (AMD EPYC).", "ωB97X-D3(BJ) relaxation of a complex, its vibrations, and single points in four functionals, in PySCF, 2 runs (23 atoms): 1,877 to 3,407 s each on 8 vCPUs (AMD EPYC).", "CCSD(T) in a triple-zeta basis, and MP2 in that and a quadruple-zeta one, in PySCF, 4 runs (10 to 13 atoms): 348 to 437 s each on 8 vCPUs (AMD EPYC)."]}